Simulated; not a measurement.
{"material": "P6₃/mmc BN(0001) on F-43m TiCoSb(110)", "family": "junctions of semiconductors and insulators", "design": {"substrate": "TiCoSb", "film": "BN", "fit": 1}, "method": "One abrupt interface between two stoichiometric slabs in vacuum, at 0 K, with the film strained to the substrate. Indices are on the axes of each space group's standard setting. Each crystal was relaxed beforehand in r²SCAN+rVV10 in VASP. The learned potential PET-MAD ranked its faces and endings, and with D3 chose the arrangement, and but for magnetic metals and some other magnets set the film's thinning and inner displacements and each slab's far face, which DFT holds as they are. r²SCAN+rVV10 in our DFT code (PAW, 480 eV, dipole correction) relaxed up to 6 Å on each side of the interface, and the same atoms of each slab alone, for up to three pairs of endings. The values are those of the pair with the highest work of separation less the cost of its two cuts, which is the potential's less what the bare slabs gain in DFT. Band edges are those of the unstrained bulk crystals in HSE06, plus any spin–orbit shift from r²SCAN in VASP, lined up by the atoms' potentials in each slab's middle, and followed to the interface along any field there.", "check_against_measurements": {"summary": "The valence offsets were compared with published measurements on 103 pairs, whatever face was measured, and the conduction offsets on 40, many of them derived from measured gaps. They were 0.91 and 0.93 eV off (root mean square). Half of the valence offsets were within 0.38 eV, but 19 missed by over 1 eV, and the worst by 3.9 eV. Sorted afterwards, those with a face that is said to be made neutral by a partly filled plane, or with a warning of a field, did no better than predicting no change, and those with a gap of over 6 eV were about 1.2 eV off. The work and the dipole are unchecked. About a fifth of the library was added after this comparison: most of its magnets, ordered alloys and semimetals, every crystal of over 24 atoms, and those with Pr, Nd or a noble gas.", "properties": {"valence offset": {"bar": "missed, with a mean error in a change of 0.92 eV, against a bar of 0.35 and 1.76 for predicting no change", "least_change_taken_as_resolved": "0.95 eV"}, "conduction offset": {"bar": "missed, with a mean error in a change of 0.70 eV, against a bar of 0.35 and 1.42 for predicting no change", "least_change_taken_as_resolved": "0.95 eV"}}}, "known_limit": "Our DFT code often warns that a k-mesh, which is shifted off Γ, lacks the crystal's symmetry. For 107 bulk crystals with that warning, the HSE06 gaps were within 0.1 eV of VASP's. Its effect on the slabs is untested.", "warnings": ["Nothing tests how far the two crystals would react in time, or whether this interface could be grown. Other faces, endings or oxygen contents can give very different values."], "caution": "Some of these results are doubtful; see the notes after them.", "substrate": {"formula": "TiCoSb", "space_group": "F-43m", "lattice_lengths_A": [5.84, 5.84, 5.84], "face": "(110)", "cells_in_the_ending": 1, "outer_planes_before_relaxing": "TiCoSb, TiCoSb at 2.1 Å", "on_the_relaxed_bare_face": "each element's outermost atom lies at a depth of 0.0 Å for Sb, 0.4 Å for Ti and 0.4 Å for Co", "hse06_gap_eV": 1.4, "r2scan_rvv10_gap_without_spin_orbit_coupling_eV": 1.21, "spin_orbit_coupling_included": true, "bare_ionisation_energy_eV": 4.84, "bare_electron_affinity_eV": 3.44}, "film": {"formula": "BN", "space_group": "P6_3/mmc", "lattice_lengths_A": [2.502, 2.502, 6.471], "face": "(0001)", "cells_in_the_ending": 1, "outer_planes_before_relaxing": "BN, BN at 3.2 Å", "on_the_relaxed_bare_face": "each element's outermost atom lies at a depth of 0.0 Å for B and 0.0 Å for N", "note": "The lattice lengths are the unstrained crystal's, and the bare levels the strained film's.", "hse06_gap_eV": 5.52, "r2scan_rvv10_gap_without_spin_orbit_coupling_eV": 4.72, "spin_orbit_coupling_included": false, "bare_ionisation_energy_eV": 6.26, "bare_electron_affinity_eV": 0.75}, "fit": "14 cells of BN(0001) on 3 of TiCoSb(110), with [1-100] along [1-10], in 72.3 Å² and 267 atoms; the film is strained by +0.0% and −4.7% in the plane and −1.3% along its normal", "values": {"valence_offset_eV": -2.19, "conduction_offset_eV": 1.93, "work_of_separation_J_per_m2": 0.4, "shortest_distance_across_A": 2.24, "interface_dipole_eV": -0.76, "alignment": "straddling (type I), with the lower conduction edge in TiCoSb and the higher valence edge in TiCoSb"}, "standard_errors": {}, "definitions": {"valence_offset_eV": "The film's valence edge less the substrate's.", "conduction_offset_eV": "The film's conduction edge less the substrate's.", "work_of_separation_J_per_m2": "The energy to part the interface into two relaxed slabs, with the film still strained.", "shortest_distance_across_A": "The shortest distance between an atom of the substrate and one of the film.", "interface_dipole_eV": "How far joining raises the film's levels against the substrate's, from where a common vacuum level puts them."}, "search": ["the learned potential PET-MAD, with D3's dispersion, relaxed 32 placings, and has a work of separation of 0.37 J/m² for this one", "TiCoSb ends, before relaxing and in one cell of its face, in TiCoSb, TiCoSb at 2.1 Å", "BN ends, before relaxing and in one cell of its face, in BN, BN at 3.2 Å"], "other_endings": [], "bonding": "shortest distance across 2.24 Å (N–Co, the film's atom first); contacts within 1.17 times their covalent radii and 0.7 Å of both atoms' shortest: N–Co 1.4 per nm² at 2.24 Å, N–Ti 1.4 per nm² at 2.31 Å, B–Ti 1.4 per nm² at 2.76 Å", "structure": {"cell_A": [[4.129, 0.0, 0.0], [0.0, 17.519, 0.0], [0.0, 0.0, 53.76]], "symbols": "Ti Co Sb Ti Co Sb Ti Co Sb Ti Co Sb Ti Co Sb Ti Co Sb Ti Co Sb Ti Co Sb Ti Co Sb Ti Co Sb Ti Co Sb Ti Co Sb Ti Co Sb Ti Co Sb Ti Co Sb Ti Co Sb Ti Co Sb Ti Co Sb Ti Co Sb Ti Co Sb Ti Co Sb Ti Co Sb Ti Co Sb Ti Co Sb Ti Co Sb Ti Co Sb Ti Co Sb Ti Co Sb Ti Co Sb Ti Co Sb Ti Co Sb Ti Co Sb Ti Co Sb B N B N B N B N B N B N B N B N B N B N B N B N B N B N B N B N B N B N B N B N B N B N B N B N B N B N B N B N B N B N B N B N B N B N B N B N B N B N B N B N B N B N B N B N B N B N B N B N B N B N B N B N B N B N B N B N B N B N B N B N B N B N B N B N B N B N B N B N B N B N B N B N B N B N B N B N B N B N B N B N B N B N B N B N", "substrate_atoms": 99, "positions_from_the_learned_potential_A": [[4.13, 17.43, 6.96], [2.06, 4.3, 6.99], [4.13, 2.81, 6.65], [2.07, 2.92, 8.8], [4.13, 1.41, 8.87], [2.06, 17.51, 8.92], [0.0, 17.51, 10.95], [2.06, 4.37, 10.96], [4.13, 2.91, 10.91], [2.06, 2.92, 12.99], [0.0, 1.46, 12.99], [2.06, 0.0, 12.99], [0.0, 0.0, 15.05], [2.06, 4.38, 15.05], [0.0, 2.92, 15.05], [2.06, 2.92, 17.12], [0.0, 1.46, 17.12], [2.06, 0.0, 17.12], [0.0, 0.0, 19.18], [2.06, 4.38, 19.18], [0.0, 2.92, 19.18], [2.06, 2.92, 21.24], [0.0, 1.46, 21.24], [2.06, 0.0, 21.24], [0.0, 17.51, 23.25], [2.06, 4.38, 23.34], [4.13, 2.93, 23.29], [2.07, 2.92, 25.38], [4.13, 1.44, 25.3], [2.06, 0.02, 25.27], [4.13, 17.4, 27.21], [2.07, 4.48, 27.66], [0.01, 2.77, 27.44], [4.13, 5.75, 6.96], [2.06, 10.14, 6.99], [4.13, 8.65, 6.65], [2.07, 8.76, 8.8], [4.13, 7.25, 8.87], [2.06, 5.84, 8.92], [0.0, 5.83, 10.95], [2.06, 10.21, 10.96], [4.13, 8.75, 10.91], [2.06, 8.76, 12.99], [0.0, 7.3, 12.99], [2.06, 5.84, 12.99], [0.0, 5.84, 15.05], [2.06, 10.22, 15.05], [0.0, 8.76, 15.05], [2.06, 8.76, 17.12], [0.0, 7.3, 17.12], [2.06, 5.84, 17.12], [0.0, 5.84, 19.18], [2.06, 10.22, 19.18], [0.0, 8.76, 19.18], [2.06, 8.76, 21.24], [0.0, 7.3, 21.24], [2.06, 5.84, 21.24], [0.0, 5.83, 23.34], [2.06, 10.2, 23.27], [4.13, 8.74, 23.32], [2.07, 8.75, 25.4], [4.13, 7.24, 25.38], [2.06, 5.82, 25.44], [4.12, 5.79, 27.5], [2.06, 10.2, 27.23], [4.13, 8.72, 27.48], [4.13, 11.59, 6.96], [2.06, 15.98, 6.99], [4.13, 14.49, 6.65], [2.07, 14.6, 8.8], [4.13, 13.08, 8.87], [2.06, 11.68, 8.92], [0.0, 11.67, 10.95], [2.06, 16.05, 10.96], [4.13, 14.59, 10.91], [2.06, 14.6, 12.99], [0.0, 13.14, 12.99], [2.06, 11.68, 12.99], [0.0, 11.68, 15.05], [2.06, 16.06, 15.05], [0.0, 14.6, 15.05], [2.06, 14.6, 17.12], [0.0, 13.14, 17.12], [2.06, 11.68, 17.12], [0.0, 11.68, 19.18], [2.06, 16.06, 19.18], [0.0, 14.6, 19.18], [2.06, 14.6, 21.24], [0.0, 13.14, 21.24], [2.06, 11.68, 21.24], [0.0, 11.67, 23.27], [2.06, 16.05, 23.26], [4.13, 14.6, 23.31], [2.07, 14.61, 25.41], [4.12, 13.11, 25.34], [2.06, 11.7, 25.28], [4.12, 11.62, 27.22], [2.07, 16.03, 27.24], [0.0, 14.48, 27.58], [2.11, 2.07, 47.11], [1.43, 3.32, 47.11], [1.37, 3.31, 43.81], [2.04, 2.06, 43.81], [2.07, 2.07, 40.54], [1.4, 3.33, 40.54], [1.4, 3.33, 37.34], [2.07, 2.08, 37.34], [2.11, 2.07, 33.97], [1.44, 3.32, 33.9], [1.42, 3.3, 30.3], [2.1, 2.08, 30.6], [2.11, 4.58, 47.11], [1.43, 5.83, 47.11], [1.37, 5.81, 43.81], [2.04, 4.56, 43.81], [2.07, 4.58, 40.54], [1.4, 5.83, 40.54], [1.4, 5.83, 37.34], [2.07, 4.58, 37.34], [2.1, 4.57, 33.85], [1.44, 5.83, 33.85], [1.46, 5.83, 29.77], [2.1, 4.5, 29.81], [0.04, 3.32, 47.11], [3.5, 4.58, 47.11], [3.43, 4.56, 43.81], [4.1, 3.31, 43.81], [0.01, 3.33, 40.54], [3.46, 4.58, 40.54], [3.46, 4.58, 37.34], [0.0, 3.33, 37.34], [0.04, 3.32, 33.9], [3.5, 4.57, 33.85], [3.51, 4.53, 29.99], [0.03, 3.36, 30.48], [2.11, 7.08, 47.11], [1.43, 8.33, 47.11], [1.37, 8.31, 43.81], [2.04, 7.06, 43.81], [2.07, 7.08, 40.54], [1.4, 8.33, 40.54], [1.4, 8.33, 37.34], [2.07, 7.08, 37.34], [2.11, 7.08, 33.92], [1.44, 8.33, 33.99], [1.43, 8.26, 30.58], [2.1, 7.05, 30.19], [0.04, 5.83, 47.11], [3.5, 7.08, 47.11], [3.43, 7.06, 43.81], [4.1, 5.81, 43.81], [0.01, 5.83, 40.54], [3.46, 7.08, 40.54], [3.46, 7.08, 37.34], [0.0, 5.83, 37.34], [0.04, 5.83, 33.86], [3.5, 7.08, 33.92], [3.49, 7.07, 30.19], [0.03, 5.83, 29.76], [2.11, 9.58, 47.11], [1.43, 10.83, 47.11], [1.37, 10.82, 43.81], [2.04, 9.56, 43.81], [2.07, 9.58, 40.54], [1.4, 10.83, 40.54], [1.4, 10.84, 37.34], [2.07, 9.58, 37.34], [2.11, 9.58, 34.07], [1.44, 10.83, 34.14], [1.43, 10.76, 30.93], [2.1, 9.49, 30.83], [0.04, 8.33, 47.11], [3.5, 9.58, 47.11], [3.43, 9.56, 43.81], [4.1, 8.31, 43.81], [0.01, 8.33, 40.54], [3.46, 9.58, 40.54], [3.46, 9.58, 37.34], [0.0, 8.33, 37.34], [0.04, 8.33, 34.0], [3.5, 9.58, 34.07], [3.49, 9.5, 30.82], [0.03, 8.24, 30.66], [2.11, 12.08, 47.11], [1.43, 13.33, 47.11], [1.37, 13.32, 43.81], [2.04, 12.07, 43.81], [2.07, 12.08, 40.54], [1.4, 13.34, 40.54], [1.4, 13.34, 37.34], [2.07, 12.09, 37.34], [2.11, 12.09, 34.18], [1.44, 13.34, 34.2], [1.43, 13.29, 31.04], [2.09, 12.02, 31.03], [0.04, 10.83, 47.11], [3.5, 12.08, 47.11], [3.43, 12.07, 43.81], [4.1, 10.82, 43.81], [0.01, 10.83, 40.54], [3.46, 12.08, 40.54], [3.46, 12.09, 37.34], [0.0, 10.84, 37.34], [0.04, 10.83, 34.13], [3.5, 12.08, 34.18], [3.49, 12.03, 31.02], [0.03, 10.76, 30.92], [2.11, 14.59, 47.11], [1.43, 15.84, 47.11], [1.37, 15.82, 43.81], [2.04, 14.57, 43.81], [2.07, 14.59, 40.54], [1.4, 15.84, 40.54], [1.4, 15.84, 37.34], [2.07, 14.59, 37.34], [2.11, 14.59, 34.19], [1.44, 15.84, 34.17], [1.43, 15.81, 30.99], [2.1, 14.55, 31.03], [0.04, 13.33, 47.11], [3.5, 14.59, 47.11], [3.43, 14.57, 43.81], [4.1, 13.32, 43.81], [0.01, 13.34, 40.54], [3.46, 14.59, 40.54], [3.46, 14.59, 37.34], [0.0, 13.34, 37.34], [0.04, 13.34, 34.2], [3.5, 14.59, 34.2], [3.49, 14.55, 31.03], [0.03, 13.29, 31.06], [2.11, 17.09, 47.11], [1.43, 0.82, 47.11], [1.37, 0.8, 43.81], [2.04, 17.07, 43.81], [2.07, 17.09, 40.54], [1.4, 0.82, 40.54], [1.4, 0.82, 37.34], [2.07, 17.09, 37.34], [2.11, 17.09, 34.11], [1.44, 0.82, 34.05], [1.43, 0.82, 30.79], [2.09, 17.08, 30.93], [0.04, 15.84, 47.11], [3.5, 17.09, 47.11], [3.43, 17.07, 43.81], [4.1, 15.82, 43.81], [0.01, 15.84, 40.54], [3.46, 17.09, 40.54], [3.46, 17.09, 37.34], [0.0, 15.84, 37.34], [0.04, 15.84, 34.17], [3.5, 17.09, 34.12], [3.49, 17.08, 30.91], [0.03, 15.82, 30.99], [0.04, 0.82, 47.11], [3.5, 2.07, 47.11], [3.43, 2.06, 43.81], [4.1, 0.8, 43.81], [0.01, 0.82, 40.54], [3.46, 2.07, 40.54], [3.46, 2.08, 37.34], [0.0, 0.82, 37.34], [0.04, 0.82, 34.05], [3.5, 2.07, 33.97], [3.49, 2.09, 30.63], [0.03, 0.83, 30.79]], "relaxed_positions_A": [[4.13, 17.43, 6.96], [2.06, 4.3, 6.99], [4.13, 2.81, 6.65], [2.07, 2.92, 8.8], [4.13, 1.41, 8.87], [2.06, 17.51, 8.92], [0.0, 17.51, 10.95], [2.06, 4.37, 10.96], [4.13, 2.91, 10.91], [2.06, 2.92, 12.99], [0.0, 1.46, 12.99], [2.06, 0.0, 12.99], [0.0, 0.0, 15.05], [2.06, 4.38, 15.05], [0.0, 2.92, 15.05], [2.06, 2.92, 17.12], [0.0, 1.46, 17.12], [2.06, 0.0, 17.12], [0.0, 0.0, 19.18], [2.06, 4.38, 19.18], [0.0, 2.92, 19.18], [2.06, 2.92, 21.24], [0.0, 1.46, 21.24], [2.06, 0.0, 21.24], [0.0, 17.5, 23.27], [2.07, 4.39, 23.35], [4.13, 2.93, 23.31], [2.07, 2.95, 25.41], [4.13, 1.42, 25.32], [2.06, 0.04, 25.29], [4.13, 17.44, 27.26], [2.1, 4.45, 27.63], [0.02, 2.78, 27.45], [4.13, 5.75, 6.96], [2.06, 10.14, 6.99], [4.13, 8.65, 6.65], [2.07, 8.76, 8.8], [4.13, 7.25, 8.87], [2.06, 5.84, 8.92], [0.0, 5.83, 10.95], [2.06, 10.21, 10.96], [4.13, 8.75, 10.91], [2.06, 8.76, 12.99], [0.0, 7.3, 12.99], [2.06, 5.84, 12.99], [0.0, 5.84, 15.05], [2.06, 10.22, 15.05], [0.0, 8.76, 15.05], [2.06, 8.76, 17.12], [0.0, 7.3, 17.12], [2.06, 5.84, 17.12], [0.0, 5.84, 19.18], [2.06, 10.22, 19.18], [0.0, 8.76, 19.18], [2.06, 8.76, 21.24], [0.0, 7.3, 21.24], [2.06, 5.84, 21.24], [-0.0, 5.84, 23.35], [2.06, 10.22, 23.29], [4.13, 8.74, 23.32], [2.06, 8.78, 25.4], [4.12, 7.24, 25.38], [2.06, 5.83, 25.46], [4.12, 5.79, 27.51], [2.06, 10.21, 27.24], [4.12, 8.7, 27.47], [4.13, 11.59, 6.96], [2.06, 15.98, 6.99], [4.13, 14.49, 6.65], [2.07, 14.6, 8.8], [4.13, 13.08, 8.87], [2.06, 11.68, 8.92], [0.0, 11.67, 10.95], [2.06, 16.05, 10.96], [4.13, 14.59, 10.91], [2.06, 14.6, 12.99], [0.0, 13.14, 12.99], [2.06, 11.68, 12.99], [0.0, 11.68, 15.05], [2.06, 16.06, 15.05], [0.0, 14.6, 15.05], [2.06, 14.6, 17.12], [0.0, 13.14, 17.12], [2.06, 11.68, 17.12], [0.0, 11.68, 19.18], [2.06, 16.06, 19.18], [0.0, 14.6, 19.18], [2.06, 14.6, 21.24], [0.0, 13.14, 21.24], [2.06, 11.68, 21.24], [-0.0, 11.67, 23.29], [2.06, 16.06, 23.28], [4.13, 14.59, 23.32], [2.06, 14.65, 25.42], [4.13, 13.11, 25.38], [2.06, 11.72, 25.31], [4.12, 11.62, 27.29], [2.06, 16.06, 27.25], [-0.0, 14.5, 27.58], [2.05, 2.06, 47.1], [1.38, 3.31, 47.1], [1.31, 3.29, 43.8], [1.98, 2.04, 43.8], [2.02, 2.06, 40.53], [1.35, 3.31, 40.53], [1.35, 3.31, 37.33], [2.02, 2.06, 37.33], [2.12, 2.05, 33.97], [1.45, 3.3, 33.9], [1.43, 3.28, 30.33], [2.11, 2.05, 30.6], [2.05, 4.56, 47.1], [1.38, 5.81, 47.1], [1.31, 5.8, 43.8], [1.98, 4.54, 43.8], [2.02, 4.56, 40.53], [1.35, 5.81, 40.53], [1.35, 5.82, 37.33], [2.02, 4.56, 37.33], [2.12, 4.55, 33.87], [1.45, 5.81, 33.85], [1.46, 5.79, 29.84], [2.1, 4.48, 29.88], [-0.01, 3.31, 47.1], [3.45, 4.56, 47.1], [3.38, 4.54, 43.8], [4.05, 3.29, 43.8], [-0.05, 3.31, 40.53], [3.41, 4.56, 40.53], [3.41, 4.56, 37.33], [-0.05, 3.31, 37.33], [0.05, 3.3, 33.91], [3.51, 4.55, 33.86], [3.51, 4.5, 30.02], [0.04, 3.33, 30.52], [2.05, 7.06, 47.1], [1.38, 8.31, 47.1], [1.31, 8.3, 43.8], [1.98, 7.05, 43.8], [2.02, 7.06, 40.53], [1.35, 8.32, 40.53], [1.35, 8.32, 37.33], [2.02, 7.07, 37.33], [2.12, 7.06, 33.92], [1.45, 8.3, 33.99], [1.44, 8.23, 30.59], [2.11, 7.01, 30.24], [-0.01, 5.81, 47.1], [3.45, 7.06, 47.1], [3.38, 7.05, 43.8], [4.05, 5.8, 43.8], [-0.05, 5.81, 40.53], [3.41, 7.06, 40.53], [3.41, 7.07, 37.33], [-0.05, 5.82, 37.33], [0.05, 5.81, 33.87], [3.51, 7.06, 33.93], [3.5, 7.03, 30.23], [0.03, 5.79, 29.82], [2.05, 9.57, 47.1], [1.38, 10.82, 47.1], [1.31, 10.8, 43.8], [1.98, 9.55, 43.8], [2.02, 9.57, 40.53], [1.35, 10.82, 40.53], [1.35, 10.82, 37.33], [2.02, 9.57, 37.33], [2.12, 9.55, 34.06], [1.45, 10.81, 34.12], [1.44, 10.74, 30.88], [2.11, 9.48, 30.79], [-0.01, 8.32, 47.1], [3.45, 9.57, 47.1], [3.38, 9.55, 43.8], [4.05, 8.3, 43.8], [-0.05, 8.32, 40.53], [3.41, 9.57, 40.53], [3.41, 9.57, 37.33], [-0.05, 8.32, 37.33], [0.05, 8.3, 33.99], [3.51, 9.55, 34.06], [3.5, 9.47, 30.81], [0.04, 8.21, 30.7], [2.05, 12.07, 47.1], [1.38, 13.32, 47.1], [1.31, 13.3, 43.8], [1.98, 12.05, 43.8], [2.02, 12.07, 40.53], [1.35, 13.32, 40.53], [1.35, 13.32, 37.33], [2.02, 12.07, 37.33], [2.12, 12.06, 34.16], [1.45, 13.31, 34.18], [1.43, 13.27, 31.02], [2.1, 12.0, 30.95], [-0.01, 10.82, 47.1], [3.45, 12.07, 47.1], [3.38, 12.05, 43.8], [4.05, 10.8, 43.8], [-0.05, 10.82, 40.53], [3.41, 12.07, 40.53], [3.41, 12.07, 37.33], [-0.05, 10.82, 37.33], [0.05, 10.81, 34.12], [3.51, 12.06, 34.16], [3.5, 12.01, 30.98], [0.04, 10.74, 30.89], [2.05, 14.57, 47.1], [1.38, 15.82, 47.1], [1.31, 15.81, 43.8], [1.98, 14.56, 43.8], [2.02, 14.57, 40.53], [1.35, 15.82, 40.53], [1.35, 15.83, 37.33], [2.02, 14.57, 37.33], [2.12, 14.56, 34.18], [1.45, 15.81, 34.16], [1.44, 15.79, 30.95], [2.1, 14.53, 31.01], [-0.01, 13.32, 47.1], [3.45, 14.57, 47.1], [3.38, 14.56, 43.8], [4.05, 13.3, 43.8], [-0.05, 13.32, 40.53], [3.41, 14.57, 40.53], [3.41, 14.58, 37.33], [-0.05, 13.32, 37.33], [0.06, 13.31, 34.18], [3.52, 14.56, 34.18], [3.5, 14.53, 31.02], [0.04, 13.26, 31.07], [2.05, 17.07, 47.1], [1.38, 0.81, 47.1], [1.31, 0.79, 43.8], [1.98, 17.06, 43.8], [2.02, 17.08, 40.53], [1.35, 0.81, 40.53], [1.35, 0.81, 37.33], [2.02, 17.08, 37.33], [2.12, 17.07, 34.11], [1.45, 0.8, 34.05], [1.44, 0.8, 30.76], [2.1, 17.05, 30.85], [-0.01, 15.82, 47.1], [3.45, 17.07, 47.1], [3.38, 17.06, 43.8], [4.05, 15.81, 43.8], [-0.05, 15.82, 40.53], [3.41, 17.08, 40.53], [3.41, 17.08, 37.33], [-0.05, 15.83, 37.33], [0.06, 15.82, 34.15], [3.51, 17.07, 34.11], [3.5, 17.05, 30.89], [0.04, 15.79, 31.0], [-0.01, 0.81, 47.1], [3.45, 2.06, 47.1], [3.38, 2.04, 43.8], [4.05, 0.79, 43.8], [-0.05, 0.81, 40.53], [3.41, 2.06, 40.53], [3.41, 2.06, 37.33], [-0.05, 0.81, 37.33], [0.05, 0.8, 34.05], [3.51, 2.05, 33.97], [3.51, 2.06, 30.64], [0.04, 0.8, 30.8]], "largest_force_eV_per_A": 0.149}, "notes_on_the_results": {"warnings": ["Alone, the slab of TiCoSb has states deep in its gap, as a face that isn't fully reconstructed does. Its bare levels, the dipole and the work may therefore be far from a real surface's, and so may the line-up where the crystals hardly bond."]}, "run_times": ["structure search with the learned potential PET-MAD and D3 (267 atoms): 1,383 s on 16 vCPUs (AMD EPYC).", "r²SCAN+rVV10 potentials and edges of a bulk crystal in our DFT code, 2 runs (3 to 4 atoms): 3 to 10 s each on 16 vCPUs (AMD EPYC, Intel Xeon).", "HSE06 band edges of a bulk crystal in our DFT code, 2 runs (3 to 4 atoms): 4 to 9 s each on 16 vCPUs (AMD EPYC).", "r²SCAN+rVV10 relaxation of a slab in our DFT code, 3 runs (99 to 267 atoms): 82 to 2,471 s each on 16 vCPUs (AMD EPYC, Intel Xeon).", "r²SCAN+rVV10 single point of a slab in our DFT code, 3 runs (99 to 267 atoms): 54 to 1,049 s each on 16 vCPUs (AMD EPYC, Intel Xeon)."]}